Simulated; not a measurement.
{"property": "wetting of a surface by a metal: the energies of its first pseudomorphic layers", "metal": "Nb", "substrate": "Ti(0001)", "series": ["Whole layers on Ti(0001), by the metal", "Whole layers of Nb, by the substrate"], "slab": "The slab was cut from the bulk crystal, and its lowest 2 atoms are held. Its cell has 8 atoms.", "method": "Plane-wave PAW DFT, with a dipole correction, a 16×16 k-mesh and 0.15 eV of Gaussian smearing, from which the energies are extrapolated to none. r²SCAN+rVV10 (cutoff 450 eV) chose the structures. PBEsol (420 eV), rev-vdW-DF2 (420 eV) and RPBE (420 eV) relaxed those again wherever they give a value, with no wider search. Each of these has its own lattice constant, with r²SCAN+rVV10's c/a. In the DFT code each final energy had a search for lower electronic states with collinear spins, which doesn't try every magnetic order. There is no spin–orbit, zero-point or thermal term, and no vibrations were calculated. The free atom is in each method's lowest state, which needn't be the real atom's.", "search": "Each layer has one atom in the face's smallest cell. It was relaxed from each deep hollow of the best stack so far. Each method then relaxed the best again from a shifted start with no symmetry, while the other places may be saddles. The buried layer began as the first, with its atom and the substrate's top one swapped. The face's smallest cell allows nothing with a longer period, such as a slightly denser or looser layer, a dislocation, a ripple, or an alloy or antiferromagnetic order within a layer, any of which could lie lower. The clean face is unreconstructed too, which favours wetting where the real one reconstructs.", "definitions": "A layer's energy is the best stack's with it less the best without it, for each atom, over the unstrained bulk metal. If the first is negative, a whole layer is lower than large islands on this bare surface, so the metal wets it in equilibrium. If it's positive, this pseudomorphic layer alone doesn't wet.", "known_errors": "This method missed our own mark against measurements. In r²SCAN+rVV10 the first layer's sign gave the observed growth in 29 of 35 pairs, and wrongly said 'wets' in 1 and 'does not wet' in 5, while guessing that metals alone are wetted gets 29. Most of the latter misses are cobalt's. Real growth needn't be in equilibrium, and no nitride or carbide was among those pairs. On twelve of their own faces, metals' layers, which should be zero, were within 0.04 eV of it (about 1% of their cohesive energies). The smallest cell can hold a layer that isn't stable. Growing a stack layer by layer can miss a lower one. ", "doubts": ["Some of these results are doubtful; see the notes after them."], "layers'_energies_over_the_bulk_metal_eV": {"layer 1": {"r²SCAN+rVV10": 0.33, "PBEsol": 0.23, "rev-vdW-DF2": 0.23, "RPBE": 0.24}, "layer 2": {"r²SCAN+rVV10": 0.1, "PBEsol": 0.11, "rev-vdW-DF2": 0.12, "RPBE": 0.09}, "layer 3": {"r²SCAN+rVV10": 0.12, "PBEsol": 0.13, "rev-vdW-DF2": 0.13, "RPBE": 0.11}}, "agreement_on_the_sign": {"layer 1": "all 4 methods agree", "layer 2": "all 4 methods agree", "layer 3": "all 4 methods agree"}, "first_layer's_change_of_the_surface_energy_J_per_m2": {"r²SCAN+rVV10": 0.71, "PBEsol": 0.52, "rev-vdW-DF2": 0.5, "RPBE": 0.5}, "first_layer's_binding_against_free_atoms_eV": {"r²SCAN+rVV10": 6.43, "PBEsol": 7.47, "rev-vdW-DF2": 7.12, "RPBE": 6.15}, "first_layer_buried_under_the_substrate's_top_layer_over_lying_on_it_eV": {"r²SCAN+rVV10": -0.15, "PBEsol": -0.07, "rev-vdW-DF2": -0.07, "RPBE": -0.08}, "free_atom's_unpaired_electrons": {"r²SCAN+rVV10": 5.0, "PBEsol": 5.0, "rev-vdW-DF2": 5.0, "RPBE": 5.0}, "bulk_metal_cohesive_energy_eV": {"r²SCAN+rVV10": 6.76, "PBEsol": 7.7, "rev-vdW-DF2": 7.34, "RPBE": 6.39}, "in_r²SCAN+rVV10": {"surface_cell_ang": [[2.928, 0.0], [1.464, 2.536]], "bulk_metal": "bcc, with a = 3.294 Å", "principal_strains_of_the_layers_percent": {"against its own bcc (110)": [8.9, -11.1], "against fcc (111) at the same volume per atom": [-0.2, -0.2]}, "clean_slab": {"work_function_eV": 4.09}, "with 1 layer": {"neighbours_beneath_from_the_first_layer_up": ["2 Ti at 2.73 Å"], "top_layer's_other_places_over_this_one_eV": {"3 Ti at 2.90 Å, and straight above Ti at a depth of 4.67 Å": 0.18}, "Hirshfeld_moments_from_the_first_layer_up_muB": [0.0], "top_layer's_d_band_centre_within_-10_to_8_eV_of_the_Fermi_level_eV": 0.96, "work_function_eV": 4.9, "atoms_ang": ["Ti 0.000 0.000 2.000", "Ti 2.928 1.690 4.313", "Ti -0.001 0.002 6.683", "Ti 2.927 1.694 8.986", "Ti -0.002 0.004 11.302", "Ti 2.929 1.694 13.617", "Ti -0.010 0.012 15.928", "Ti 2.945 1.688 18.262", "Nb 6.605 2.955 20.569"]}, "with 2 layers": {"neighbours_beneath_from_the_first_layer_up": ["2 Ti at 2.79 Å", "2 Nb at 2.75 Å, and straight above Ti at a depth of 4.70 Å"], "Hirshfeld_moments_from_the_first_layer_up_muB": [0.0, 0.0], "top_layer's_d_band_centre_within_-10_to_8_eV_of_the_Fermi_level_eV": 0.89, "work_function_eV": 4.73, "atoms_ang": ["Ti 0.000 0.000 2.000", "Ti 2.928 1.690 4.313", "Ti 0.000 -0.002 6.680", "Ti 2.928 1.686 8.987", "Ti 0.000 -0.004 11.297", "Ti 2.928 1.688 13.615", "Ti 0.000 -0.018 15.930", "Ti 2.928 1.692 18.242", "Nb 5.856 4.299 20.617", "Nb 7.320 4.298 22.944"]}, "with 3 layers": {"neighbours_beneath_from_the_first_layer_up": ["2 Ti at 2.80 Å", "2 Nb at 2.80 Å, and straight above Ti at a depth of 4.78 Å", "2 Nb at 2.75 Å, and straight above Nb at a depth of 4.72 Å"], "Hirshfeld_moments_from_the_first_layer_up_muB": [0.0, 0.0, 0.0], "top_layer's_d_band_centre_within_-10_to_8_eV_of_the_Fermi_level_eV": 0.91, "work_function_eV": 4.75, "atoms_ang": ["Ti 0.000 0.000 2.000", "Ti 2.928 1.690 4.313", "Ti 0.000 -0.002 6.679", "Ti 2.928 1.688 8.985", "Ti 0.000 -0.003 11.298", "Ti 2.928 1.686 13.610", "Ti 0.000 -0.009 15.932", "Ti 2.928 1.693 18.234", "Nb 5.856 4.319 20.622", "Nb 7.320 4.316 23.010", "Nb 8.784 4.317 25.343"]}, "with the buried layer": {"top_atoms_ang": ["Ti 2.928 1.691 13.626", "Ti 0.000 0.009 15.925", "Nb 2.928 2.461 18.306", "Ti 4.392 2.480 20.561"]}}, "notes_on_the_results": {"doubts": ["The program questioned the state or energy of the free atom in PBEsol (fractionally_occupied_shell) and the free atom in rev-vdW-DF2 (fractionally_occupied_shell).", "The clean slab is magnetic in r²SCAN+rVV10, PBEsol, rev-vdW-DF2 and RPBE, which may be an artefact, and the energies there include whatever of that magnetism the metal quenches."]}, "run_times": ["r²SCAN+rVV10 relaxation of a bulk metal in the DFT code, 2 runs (1 to 2 atoms): 10 to 12 s each on 8 vCPUs (AMD EPYC).", "r²SCAN+rVV10 relaxation of a clean slab (8 atoms): 199 s on 16 vCPUs (AMD EPYC).", "r²SCAN+rVV10 relaxation of whole layers, with the search for lower states, in the DFT code, 9 runs (9 to 11 atoms): 311 to 601 s each on 8 vCPUs (AMD EPYC).", "r²SCAN+rVV10 relaxation of whole layers from a shifted start, with no symmetry, in the DFT code, 4 runs (9 to 11 atoms): 206 to 255 s each on 8 vCPUs (AMD EPYC).", "PBEsol relaxation of a bulk metal in the DFT code, 2 runs (1 to 2 atoms): 8 to 9 s each on 8 vCPUs (AMD EPYC).", "PBEsol relaxation of a clean slab (8 atoms): 15 s on 16 vCPUs (AMD EPYC).", "PBEsol relaxation of whole layers, with the search for lower states, in the DFT code, 4 runs (9 to 11 atoms): 234 to 536 s each on 8 vCPUs (AMD EPYC).", "PBEsol relaxation of whole layers from a shifted start, with no symmetry, in the DFT code, 4 runs (9 to 11 atoms): 129 to 306 s each on 8 vCPUs (AMD EPYC).", "rev-vdW-DF2 relaxation of a bulk metal in the DFT code, 2 runs (1 to 2 atoms): 9 s each on 8 vCPUs (AMD EPYC).", "rev-vdW-DF2 relaxation of a clean slab (8 atoms): 16 s on 16 vCPUs (AMD EPYC).", "rev-vdW-DF2 relaxation of whole layers, with the search for lower states, in the DFT code, 4 runs (9 to 11 atoms): 245 to 447 s each on 8 vCPUs (AMD EPYC).", "rev-vdW-DF2 relaxation of whole layers from a shifted start, with no symmetry, in the DFT code, 4 runs (9 to 11 atoms): 126 to 310 s each on 8 vCPUs (AMD EPYC, Intel Xeon).", "RPBE relaxation of a bulk metal in the DFT code, 2 runs (1 to 2 atoms): 8 to 9 s each on 8 vCPUs (AMD EPYC).", "RPBE relaxation of a clean slab (8 atoms): 10 s on 16 vCPUs (AMD EPYC).", "RPBE relaxation of whole layers, with the search for lower states, in the DFT code, 4 runs (9 to 11 atoms): 149 to 318 s each on 8 vCPUs (AMD EPYC).", "RPBE relaxation of whole layers from a shifted start, with no symmetry, in the DFT code, 4 runs (9 to 11 atoms): 141 to 385 s each on 8 vCPUs (AMD EPYC).", "r²SCAN+rVV10 single point of a clean slab, with the search for lower states, in the DFT code (8 atoms): 87 s on 16 vCPUs (AMD EPYC).", "r²SCAN+rVV10 states of a free atom in the DFT code (1 atoms): 89 s on 8 vCPUs (AMD EPYC).", "PBEsol single point of a clean slab, with the search for lower states, in the DFT code (8 atoms): 73 s on 16 vCPUs (AMD EPYC).", "PBEsol states of a free atom in the DFT code (1 atoms): 28 s on 8 vCPUs (AMD EPYC).", "rev-vdW-DF2 single point of a clean slab, with the search for lower states, in the DFT code (8 atoms): 48 s on 16 vCPUs (AMD EPYC).", "rev-vdW-DF2 states of a free atom in the DFT code (1 atoms): 267 s on 8 vCPUs (AMD EPYC).", "RPBE single point of a clean slab, with the search for lower states, in the DFT code (8 atoms): 84 s on 16 vCPUs (AMD EPYC).", "RPBE states of a free atom in the DFT code (1 atoms): 17 s on 8 vCPUs (AMD EPYC)."]}